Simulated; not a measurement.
{"title": "Diffusion of Br through RuAl, as an interstitial", "series": ["Br in intermetallic compounds, between the sites", "Light impurities in RuAl, between the sites"], "method": "Plane-wave PAW DFT in VASP 6.6.1, in a neutral periodic cell of the ideal crystal, of fixed size, with no spin–orbit coupling. The supercells have no spin, though PBEsol tested the guest's main structures for a moment. The learned potentials PET-MAD-S 1.6 and PET-OMat-S 1.0 proposed structures and shaped the optimiser's steps, and give none of the values. r²SCAN relaxed them with quicker settings: a coarse 2×2×2 k-mesh, a smearing of 0.2 eV, a cutoff of 400 eV, and softer PAW datasets, some with fewer semicore shells. Those also gave the guest's force constants, by central differences with the host held still. Its final energies are single points at 500 eV, with the recommended or harder datasets, on a 5×5×5 mesh in the coarse mesh's density (Harris's energy), extrapolated from a smearing of 0.1 eV to none. For those each structure was given any symmetry that it had within 0.1 Å, and stretched to those datasets' lattice, which was relaxed at 800 eV. r²SCAN+rVV10, PBEsol and RPBE gave single points at those structures on the coarse mesh, stretched to each one's own lattice (for r²SCAN+rVV10 only to first order, by the pressure), and take r²SCAN's correction for the mesh and its force constants. Each relaxed its own gases and elements.", "search": "Between them the potentials found 14 forms and tried 111 paths. r²SCAN's runs on those that could matter numbered 63 for single points, 4 for relaxations and 9 for searches for saddles. Each new saddle that converged was followed down to its ends. Twenty random cases were searched again, harder and from another seed but with the same potentials. They gave no path that was over 0.02 eV (1%) lower. The guest may push out a host atom that stays near, but the crystal has no other defect. In a real film, grain boundaries are often much faster than the lattice.", "definitions": "A migration barrier is the highest saddle of the lowest path found on which the guest can travel without end in those directions, over its lowest form. Directions are on the conventional cell's three axes. The diffusivity is a lone interstitial's, from harmonic transition-state theory for each hop found, summed over the crystal's network of them. It counts only the guest's own vibrations, and leaves out the host's, tunnelling, recrossing, expansion, melting and changes of phase. The theory fails where a barrier is under a few kT, and an error of 0.1 eV is 0.75 decades at 400 °C. The activation energy and D₀ are those of the tangent to ln D against 1/kT. The permeability is the interstitials' steady flux times a film's thickness, with 1 bar of each named gas on one side and no guest on the other. It assumes a dilute solution, surfaces in equilibrium with the gases, and that no compound of the guest forms, so under a reactive gas it's only a coefficient, to be scaled down to the guest's real activity. A relaxation volume is the defect's swelling of the crystal at a fixed shape: the rise in the cell's pressure times its volume, over the bulk modulus for an even scaling of the perfect crystal. A free crystal's can differ much where the crystal is anisotropic or its atoms shift under pressure, and a small one even in sign. The strain energy is roughly what the even swelling would release, and hasn't been taken off.", "known_errors": "We found no sound measurement for this sort of guest and host, so these values are unchecked. In tests, a still finer mesh moved barriers by up to 0.04 eV (3%) in eight cases, harder datasets at 600 eV by up to 0.01 eV (1%) in six, and a self-consistent density by as much in five. The fine mesh's own correction can be 0.2 eV (about 10%), so the path that the coarse one chose may not be quite the lowest. The cell's size wasn't tested. Relaxation volumes come from the coarse mesh, and were up to 12% off for five interstitials, and probably about 20% for copper's vacancy, though one doubtful test gave 50%. A hop that seemed to lie well under the highest had only one single point, which can miss its top.", "doubts": ["Some of these results are doubtful; see the notes after them."], "host": {"name": "RuAl", "structure": "CsCl type", "space_group": "Pm-3m (221)", "r²SCAN lattice constants, Å": [2.983, 2.983, 2.983], "r²SCAN bulk modulus, under a uniform stretch with no relaxation, GPa": 222, "supercell": "108 sites, about 13 Å or more from their images", "formation energy, eV per atom": {"r²SCAN": -0.72, "r²SCAN+rVV10": -0.71, "PBEsol": -0.63, "RPBE": -0.64}, "r²SCAN mean Bader charges, e": {"Ru": -2.05, "Al": 2.05}}, "traps": "In r²SCAN, the Al vacancy binds this guest by 6.50 eV. That vacancy isn't a plain one: when alone a host atom takes another element's site. In r²SCAN, the Ru vacancy binds this guest by 5.20 eV. With vacancies in equilibrium, r²SCAN has at most about 10^-26 of the guests as interstitials at 400 °C. So a measured diffusivity would be that much lower, unless the guest moves faster with vacancies, which wasn't calculated. Such traps lower the effective diffusivity, but not the steady permeation by interstitials.", "values": {"migration barrier in all three dimensions, eV": {"static": {"r²SCAN": 0.83, "r²SCAN+rVV10": 0.85, "PBEsol": 1.03, "RPBE": 0.9}, "with zero-point energies": {"r²SCAN": 0.81, "r²SCAN+rVV10": 0.83, "PBEsol": 1.01, "RPBE": 0.88}}, "agreement": "r²SCAN, r²SCAN+rVV10, PBEsol and RPBE put the lowest static barrier from 0.83 to 1.03 eV, a spread of 24% of r²SCAN's value.", "diffusivity": {"log₁₀ D, with D in m²/s": {"100 °C": {"r²SCAN": -17.2, "r²SCAN+rVV10": -17.4, "PBEsol": -19.8, "RPBE": -18.0}, "400 °C": {"r²SCAN": -12.3, "r²SCAN+rVV10": -12.4, "PBEsol": -13.6, "RPBE": -12.6}, "800 °C": {"r²SCAN": -10.1, "r²SCAN+rVV10": -10.2, "PBEsol": -10.8, "RPBE": -10.2}}, "activation energy at 400 °C, eV": {"r²SCAN": 0.8, "r²SCAN+rVV10": 0.82, "PBEsol": 1.02, "RPBE": 0.88}, "log₁₀ D₀ at 400 °C, with D₀ in m²/s": {"r²SCAN": -6.3, "r²SCAN+rVV10": -6.3, "PBEsol": -6.0, "RPBE": -6.0}}, "log₁₀ of the permeability, in atoms m⁻¹ s⁻¹": {"under Br₂": {"100 °C": {"r²SCAN": -87.5, "r²SCAN+rVV10": -86.4, "PBEsol": -85.2, "RPBE": -88.8}, "400 °C": {"r²SCAN": -40.7, "r²SCAN+rVV10": -40.1, "PBEsol": -39.3, "RPBE": -41.3}, "800 °C": {"r²SCAN": -19.0, "r²SCAN+rVV10": -18.6, "PBEsol": -17.9, "RPBE": -19.2}}, "under HBr and H₂": {"100 °C": {"r²SCAN": -95.2, "r²SCAN+rVV10": -94.0, "PBEsol": -92.8, "RPBE": -95.7}, "400 °C": {"r²SCAN": -45.2, "r²SCAN+rVV10": -44.5, "PBEsol": -43.7, "RPBE": -45.3}, "800 °C": {"r²SCAN": -21.9, "r²SCAN+rVV10": -21.5, "PBEsol": -20.8, "RPBE": -21.9}}}}, "the lowest form, in r²SCAN": {"form": "The guest lies 1.49 Å from the nearest site, which is one of Al. Sites with no atom of their own within 0.7 Å: Al (1.5 Å from the guest), Al (1.5 Å from the guest). An atom of Al (2.2 Å from the guest) lies off the sites, or shares one. An atom of Al (2.2 Å from the guest) lies off the sites, or shares one.", "guest's nearest atoms' distances, Å": {"Al": [2.2, 2.2], "Ru": [2.32, 2.32, 2.32, 2.32]}, "guest's Bader charge, e": -0.8, "guest's Bader volume, Å³": 15.5, "quanta of the guest's vibrations, meV": [34, 34, 34], "relaxation volume, Å³": 28.3, "strain energy of the fixed cell, eV": 0.39, "atoms around the guest (x y z from it, Å)": "Al 0.00 0.00 -2.20; Al 0.00 0.00 2.20; Ru -1.64 -1.64 0.00; Ru 1.64 1.64 0.00; Ru 1.64 -1.64 0.00; Ru -1.64 1.64 0.00; Al -3.00 0.00 1.57; Al 0.00 -3.00 1.57; Al 3.00 0.00 -1.57; Al 0.00 3.00 -1.57; Al 3.00 0.00 1.57; Al 0.00 3.00 1.57; Al -3.00 0.00 -1.57; Al 0.00 -3.00 -1.57"}, "the highest saddle for travel in all three dimensions, in r²SCAN": {"on a hop in which": "the guest moves 0.93 Å", "form": "The guest lies 0.93 Å from the nearest site, which is one of Ru. Site with no atom of its own within 0.7 Å: Ru (0.9 Å from the guest). An atom of Ru (2.2 Å from the guest) lies off the sites, or shares one.", "guest's nearest atoms' distances, Å": {"Ru": [2.25, 2.37, 2.62, 2.62], "Al": [2.29, 2.57, 2.57, 2.86]}, "guest's Bader charge, e": -0.83, "guest's Bader volume, Å³": 16.6, "quanta of the guest's vibrations across the path, meV": [24, 39], "relaxation volume, Å³": 30.1, "strain energy of the fixed cell, eV": 0.44, "atoms around the guest (x y z from it, Å)": "Ru 2.08 0.60 -0.60; Al -1.00 -1.46 1.46; Ru -2.32 0.35 -0.35; Al -0.85 2.07 1.26; Al -0.85 -1.26 -2.07; Ru 0.73 0.34 2.49; Ru 0.73 -2.49 -0.34; Al -0.77 1.94 -1.94; Al 2.41 -1.26 1.26; Al 2.32 2.04 1.36; Al 2.32 -1.36 -2.04; Ru 0.80 0.38 -3.29; Ru 0.80 3.29 -0.38; Ru -2.25 0.37 2.65; Ru -2.25 -2.65 -0.37"}, "path": {"about": "These hops can be repeated without end, with any steps between forms that differ by under 0.35 Å, which are taken to have no barrier and aren't listed. Energies here are r²SCAN's with the quicker settings, which can be 0.1 eV or more off, over form A, which is the lowest. A form with no energy wasn't fully relaxed in DFT, and its shape may be a learned potential's.", "forms": {"A": {"energy, eV": 0.0, "form": "The guest lies 1.49 Å from the nearest site, which is one of Al. Sites with no atom of their own within 0.7 Å: Al (1.5 Å from the guest), Al (1.5 Å from the guest). An atom of Al (2.2 Å from the guest) lies off the sites, or shares one. An atom of Al (2.2 Å from the guest) lies off the sites, or shares one.", "guest's nearest atoms' distances, Å": {"Al": [2.2, 2.2], "Ru": [2.32, 2.32, 2.32, 2.32]}}, "B": {"energy, eV": 0.63, "form": "The guest lies 1.05 Å from the nearest site, which is one of Ru. Site with no atom of its own within 0.7 Å: Ru (1.0 Å from the guest). An atom of Ru (2.2 Å from the guest) lies off the sites, or shares one.", "guest's nearest atoms' distances, Å": {"Ru": [2.24, 2.38, 2.45], "Al": [2.3, 2.3, 2.85, 2.85]}}}, "hops": [{"from": "A", "to": "B", "in which": "the guest moves 1.08 Å and an atom of Ru moves 1.05 Å", "top, eV": 0.63}, {"from": "B", "to": "B", "in which": "the guest moves 0.93 Å", "top, eV": 0.71}, {"from": "B", "to": "A", "in which": "the guest moves 1.08 Å and an atom of Ru moves 1.05 Å", "top, eV": 0.63}]}, "notes_on_the_results": {"doubts": ["The fixed cell holds 0.39 eV of strain with the lowest interstitial, and in a larger one its energy would probably be lower by half of that or more.", "The fixed cell holds 0.44 eV of strain with the highest saddle, and in a larger one its energy would probably be lower by half of that or more."]}, "run_times": ["a perfect crystal, relaxed in r²SCAN in VASP, 4 runs (1 to 2 atoms): 42 to 171 s each on 32 vCPUs (AMD EPYC, Intel Xeon).", "a perfect crystal, relaxed in PBEsol in VASP, 3 runs (1 to 2 atoms): 27 to 61 s each on 32 vCPUs (AMD EPYC).", "a perfect crystal, relaxed in RPBE in VASP, 3 runs (1 to 2 atoms): 25 to 104 s each on 32 vCPUs (AMD EPYC).", "a perfect crystal, relaxed in r²SCAN+rVV10 in VASP, 3 runs (1 to 2 atoms): 52 to 169 s each on 32 vCPUs (AMD EPYC, Intel Xeon).", "a reference gas, relaxed in r²SCAN in VASP, with its vibrations, 3 runs (2 atoms): 171 to 225 s each on 16 vCPUs (AMD EPYC).", "a reference gas, relaxed in PBEsol in VASP, with its vibrations, 3 runs (2 atoms): 78 to 195 s each on 16 vCPUs (AMD EPYC).", "a reference gas, relaxed in RPBE in VASP, with its vibrations, 3 runs (2 atoms): 80 to 177 s each on 16 vCPUs (AMD EPYC).", "a reference gas, relaxed in r²SCAN+rVV10 in VASP, with its vibrations, 3 runs (2 atoms): 389 to 766 s each on 16 vCPUs (AMD EPYC).", "single points in r²SCAN and r²SCAN+rVV10 in VASP, with Bader charges by critic2, and r²SCAN's levels on the fine mesh, 5 runs (108 to 109 atoms): 3,642 to 5,252 s each on 32 vCPUs (AMD EPYC, Intel Xeon).", "a PBEsol single point in VASP, on the coarse mesh, 5 runs (108 to 109 atoms): 600 to 1,175 s each on 16 vCPUs (AMD EPYC, Intel Xeon).", "a RPBE single point in VASP, on the coarse mesh, 5 runs (108 to 109 atoms): 739 to 1,127 s each on 16 vCPUs (AMD EPYC, Intel Xeon).", "a search for forms and paths with the learned potential PET-MAD-S 1.6, which only proposes structures (109 atoms): 1,544 s on 8 vCPUs (AMD EPYC).", "a search for forms and paths with the learned potential PET-OMat-S 1.0, which only proposes structures (109 atoms): 656 s on 8 vCPUs (AMD EPYC).", "the choice of the next runs, with any further paths from the learned potential PET-MAD-S 1.6, 19 runs: 2 to 200 s each on 4 vCPUs (AMD EPYC, Intel Xeon).", "a r²SCAN single point in VASP, to screen a proposed structure, 63 runs (109 atoms): 448 to 1,348 s each on 16 vCPUs (AMD EPYC, Intel Xeon).", "a r²SCAN relaxation in VASP, with the guest's force constants, 4 runs (109 atoms): 1,707 to 5,736 s each on 32 vCPUs (AMD EPYC, Intel Xeon).", "a r²SCAN search for a saddle in VASP, with the guest's force constants and a descent to its ends, 7 runs (109 atoms): 2,533 to 6,180 s each on 32 vCPUs (AMD EPYC, Intel Xeon).", "a r²SCAN search for a saddle in VASP, from an elastic band, with the guest's force constants and a descent to its ends, 2 runs (109 atoms): 5,775 to 9,355 s each on 32 vCPUs (AMD EPYC, Intel Xeon).", "PBEsol single points in VASP, with and without spin, 2 runs (109 atoms): 1,377 to 1,724 s each on 16 vCPUs (AMD EPYC)."]}